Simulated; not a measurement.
{"formula": "BaCeBr6", "space_group": "Cc", "property": "orbital make-up of the electronic states", "method": {"name": "r²SCAN+rVV10, with Löwdin's projections of the states", "program": "our DFT code", "known_error": "In our tests on 61 crystals, our DFT code and VASP agreed within 0.05 eV on a centre and 1 point on a share nine times in ten, but another choice of orbitals often changes a share by 10 to 60% of itself, and typically moves a centre by 0.1 eV, or by 0.3 for an early metal's d and 0.7 for a metal's p."}, "notes": ["Our DFT code projects the states on free atoms' orbitals, made orthogonal by Löwdin's method, and our own script averages over energy, so counts and shares are approximate.", "A shell's centre is the mean energy of the middle 80% of its filled states, over all its element's atoms, and its marks are the means around their 10% and 90% points. Its count includes its share of the bonds, so a formally empty shell has one too.", "Energies are from the valence-band top, and states are counted down to −12 eV, or −17 for Ba 5p, Ce 5d and Br 4p. A shell may have gaps between its marks, so its centre is a mean and needn't be a level. Weight in a distant band can pull a mark far out, and the centre too.", "The shares of the highest filled and the lowest empty state are means over any states that are degenerate with them. Those within 0.3 eV can differ, since a flatter band nearby can outweigh that state.", "The rest of the states lies in shells that aren't named, such as most elements' outer s, or in no orbital, as between the atoms. Most metals' empty p shells aren't projected on, so their neighbours' counts and shares take in part of that weight.", "The empty d shell of Ba is projected on for the shares, and not for the counts.", "The d shells of Ba and Ce are wide enough to take in part of the neighbours' states, so their weight in the filled states can be too high.", "These states are calculated without spin–orbit coupling, which would split Ba 5p, Br 4p and Ce 4f.", "The remaining notes are on the crystal's structure and ground state.", "r²SCAN leaves the 4f electron of trivalent Ce at the Fermi level, which can make an insulator a metal. A partly filled 4f shell has several states in r²SCAN, and a calculation can end in one that is up to 0.1 eV per atom above the lowest.", "The gap of a halide in r²SCAN+rVV10 is typically 25 to 35% too narrow, by our tests."], "caution": "The crystal's structure or ground state is in some doubt; see the notes after the results.", "structure": {"cell": {"a": 7.707, "b": 12.979, "c": 12.223, "beta": 101.42}, "sites": [["Ba", "4a", 0, 0.082, 0], ["Ce", "4a", 0.0268, 0.4178, 0.0895], ["Br", "4a", 0.1851, 0.2959, 0.9471], ["Br", "4a", 0.0766, 0.4139, 0.4567], ["Br", "4a", 0.2002, 0.1241, 0.4535], ["Br", "4a", 0.3751, 0.449, 0.2166], ["Br", "4a", 0.3529, 0.0589, 0.1969], ["Br", "4a", 0.4581, 0.257, 0.7009]], "relaxed_in": "r²SCAN+rVV10", "starting_structure": "a guess, made by putting other elements into another crystal's structure, and relaxing or resizing it with learned potentials"}, "values": {"filled_shells": {"Ba 5p": {"electrons_per_atom": 6.0, "centre_eV": -11.37, "lower_mark_eV": -11.9, "upper_mark_eV": -11.3}, "Ce 5d": {"electrons_per_atom": 2.0, "centre_eV": null, "lower_mark_eV": null, "upper_mark_eV": -1.1}, "Ce 4f": {"electrons_per_atom": 1.0, "centre_eV": -0.71, "lower_mark_eV": -1.3, "upper_mark_eV": -0.2}, "Br 4p": {"electrons_per_atom": 5.4, "centre_eV": -1.2, "lower_mark_eV": -2.2, "upper_mark_eV": -0.3}}, "shares_within_0.3_eV_of_the_valence_band_top_percent": {"Br 4p": 94, "Ce 4f": 4, "Ba 5d": 1, "Ce 5d": 1, "the rest": 1}, "shares_within_0.3_eV_of_the_conduction_band_bottom_percent": {"Ce 4f": 96, "Br 4p": 3}, "shares_of_the_highest_filled_state_percent": {"Br 4p": 89, "Ce 4f": 8, "Ba 5d": 1, "the rest": 1}, "shares_of_the_lowest_empty_state_percent": {"Ce 4f": 100}}, "ground_state": {"method": "r²SCAN+rVV10", "program": "our DFT code", "energy_above_hull_meV_per_atom": 52, "magnetic_order": "none"}, "notes_on_the_results": {"notes": ["Part of Ce 5d lies far down, among the s bands, which pull its lower mark down to −13.5 eV, and can pull its centre too, which comes out at −3.10 eV, so neither is given as a value.", "The highest energy at which Ba 5p holds most of the states is −11.27 eV, and the next band begins 8.75 eV above that.", "The remaining notes are on the crystal's structure and ground state.", "The crystal's relaxation moved far from the starting structure.", "The crystal's strongest bonds, judged by their lengths, formed layers before its relaxation, and now form a three-dimensional network.", "Its Ce comes out tetravalent, with no moment, which is doubtful in a compound without N, O, F or Cl: in our tests Ce was trivalent in all 30 such compounds that had a gap and a measured structure, though most of their formulas ask for that. So the real crystal, if it exists, may have moments on Ce, and then a narrower gap or none, whatever the method's usual error."]}, "run_times": {"this_property": ["Our DFT code, r²SCAN+rVV10 single point with density of states, 2 runs (16 atoms, 48 k-points, 405-point k-mesh for the density of states): 62 s to 4.0 min each on 16 vCPUs.", "Of these, the runs added for the analysis of the shells (methods run: r²SCAN+rVV10) used 17 vCPU-minutes.", "Of these, the runs added for the analysis of the band edges (methods run: r²SCAN+rVV10) used 65 vCPU-minutes.", "A calculation may also rest on runs that weren't added for it."]}}